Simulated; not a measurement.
{"formula": "Fr2Gd6N2Te7", "space_group": "C2/m", "property": "relaxed structure and formation energy", "method": {"name": "r²SCAN+rVV10", "program": "dft", "known_error": "On compounds with a large volume per atom in our tests, it missed measured formation enthalpies by 0.06 eV per atom and volumes by 1.7% on average."}, "notes": ["DFT took every step of the relaxation. No distortion of lower symmetry was looked for, except any that an order of spins or orbitals brings, so the crystal may be unstable against one.", "The values with spin–orbit coupling rest on a further run, with no atom moved and the spins started along c. All the others leave it out.", "The hull is built from a list of measured and predicted phases of these elements, in the same method. Most of those were relaxed by a learned potential and then loosely by DFT, which in a few left the potential's cell as it was.", "A label such as Gd1 counts that element's sites, in the structure's order.", "Our list of phases has no other structure of this formula, so none was compared.", "Nearly all the compounds of Fr from which the hull is built are copies of like elements' compounds, so a missing competing phase is likelier than usual.", "Francium has no stable isotope, so this crystal is radioactive.", "Without spin–orbit coupling, a narrow gap in r²SCAN+rVV10 of a compound of Sb, Te, Hg or Tl can be too wide as well as too narrow.", "With spin–orbit coupling a gap in r²SCAN+rVV10 is usually too narrow, so it needn't be nearer the real one than the gap without.", "r²SCAN+rVV10 can choose the wrong magnetic order, or give one to a crystal that really has none."], "caution": "Some of these results are doubtful; see the notes after them.", "structure": {"cell": {"a": 24.091, "b": 4.239, "c": 11.524, "beta": 103.96}, "sites": [["Fr", "4i", 0.0665, 0, 0.6962], ["Gd", "4i", 0.1655, 0, 0.3894], ["Gd", "4i", 0.2164, 0, 0.1312], ["Gd", "4i", 0.4092, 0, 0.8639], ["N", "4i", 0.1383, 0, 0.1949], ["Te", "2a", 0, 0, 0], ["Te", "4i", 0.24, 0, 0.6615], ["Te", "4i", 0.3358, 0, 0.0561], ["Te", "4i", 0.424, 0, 0.5978]], "relaxed_in": "r²SCAN+rVV10", "before_relaxation": {"source": "a guess, made by putting other elements into another crystal's structure, with its cell estimated from like compounds, by learned potentials and a fit to DFT's volumes", "space_group": "C2/m", "cell": {"a": 24.512, "b": 4.278, "c": 11.647, "beta": 103.78}, "sites": [["Fr", "4i", 0.0682, 0, 0.6982], ["Gd", "4i", 0.1648, 0, 0.3898], ["Gd", "4i", 0.216, 0, 0.1327], ["Gd", "4i", 0.4093, 0, 0.8643], ["N", "4i", 0.1383, 0, 0.1956], ["Te", "2a", 0, 0, 0], ["Te", "4i", 0.2406, 0, 0.6611], ["Te", "4i", 0.3346, 0, 0.0535], ["Te", "4i", 0.424, 0, 0.5992]]}}, "values": {"formation_energy_eV_per_atom": -1.715, "energy_above_hull_meV_per_atom": 0, "band_gap_eV": 1.06, "gap_is_direct": false, "least_direct_gap_eV": 1.11, "density_g_per_cm3": 6.72, "volume_Å3_per_atom": 33.59, "magnetic_order": "antiferromagnetic", "kind_of_order_is_decided_in_this_method": false, "net_moment_μB_per_formula_unit": 0.0, "formation_energy_with_spin_orbit_eV_per_atom": -1.711, "band_gap_with_spin_orbit_eV": 0.93, "dimensions_of_bonding": 3, "is_polar": false, "nearest_neighbours_Å": {"Gd–N": 2.18, "Gd–Te": 3.05, "Fr–Te": 3.87}, "neighbours": {"Fr": "8 Te at 3.87 to 4.29 Å and 2 Fr at 4.24 Å", "Gd1 and Gd2": "1 N at 2.18 Å and 5 Te at 3.05 to 3.27 Å [GdNTe₅ octahedron, uneven bonds, angles 81 to 101°]", "Gd3": "2 N at 2.43 Å (122° apart) and 4 Te (1 at 3.15, 1 at 3.17 and 2 at 3.18 Å) [1 more Te at 4.18 Å]", "N": "4 Gd (2 at 2.18 and 2 at 2.43 Å)", "Te1": "4 Gd at 3.18 Å and 2 Fr at 4.19 Å", "Te2": "5 Gd (2 at 3.18, 1 at 3.22 and 2 at 3.27 Å) and 1 Fr at 4.29 Å", "Te3": "4 Gd (2 at 3.07, 1 at 3.15 and 1 at 3.20 Å) and 2 Fr at 3.87 Å", "Te4": "3 Gd (2 at 3.05 and 1 at 3.17 Å) and 4 Fr (2 at 3.96 and 2 at 4.05 Å)"}, "shortest_distances_of_other_pairs_Å": {"Gd–Gd": 3.48}, "lowest_mixture_of_other_formulas": [{"formula": "Gd4N2Te3", "space_group": "Pnma", "share_of_atoms": 0.529, "formation_energy_eV_per_atom": -1.789, "structure_is_by_analogy": true}, {"formula": "FrGdTe2", "space_group": "P6_3/mmc", "share_of_atoms": 0.471, "formation_energy_eV_per_atom": -1.607, "structure_is_by_analogy": true}], "energy_above_that_mixture_meV_per_atom": -11}, "notes_on_the_results": {"notes": ["Through its 1 N and 5 Te, Gd1 shares a face with 1 Gd, edges with 6 Gd, and corners with 4 Gd (Gd–Te–Gd 117 to 138°). Through its 1 N and 5 Te, Gd2 shares a face with 1 Gd, edges with 6 Gd, and corners with 5 Gd (Gd–Te–Gd 117 to 152°). Through its 2 N and 4 Te, Gd3 shares edges with 7 Gd, and corners with 3 Gd (Gd–Te–Gd 152 to 180°). That count leaves out Fr.", "The formation energy is relative to bcc Fr (a calculated form, as the solid has never been made), ferromagnetic hcp Gd, N₂ molecules and trigonal Te.", "The relaxed crystal is itself among the listed phases, one built by analogy with a form of Cs₂Tb₆N₂Te₇.", "The magnetic order is undecided, since the lowest states are too close to rank with confidence.", "The gap depends on the order: in r²SCAN+rVV10 and on the same k-points, another state, with a net moment of 14.0 μB per formula unit, has a gap that is 0.11 eV narrower.", "The band gap is indirect, from Γ to the zone-boundary point k = (1, 0, 0). At their nearest, the two edges' k-points lie 0.27 Å⁻¹ apart. The least direct gap lies at Γ. Here k is in the reciprocal axes of the conventional cell.", "Its band edges weren't searched for again with spin–orbit coupling, so its gap with that may be too wide."]}, "run_times": {"relaxation_and_ground_state": ["r²SCAN+rVV10 single point, 49 runs (spin-polarised): from 45 s (17 atoms, 40 k-points, light settings) to 5.0 min (34 atoms, 20 k-points, light settings) on 16 vCPUs (Intel Xeon), summing to 1.7 h.", "r²SCAN+rVV10 relaxation (17 atoms, 40 k-points, spin-polarised, 6 steps): 5.7 min on 16 vCPUs (Intel Xeon).", "r²SCAN+rVV10 single point with band energies, 3 runs (17 atoms, spin-polarised): from 2.6 min (15 k-points, bands at 12 k-points) to 6.4 min (80 k-points, bands at 63 k-points) on 16 vCPUs (Intel Xeon), summing to 14 min.", "r²SCAN+rVV10+SOC single point with band energies (17 atoms, 15 k-points, bands at 12 k-points): 16 min on 16 vCPUs (Intel Xeon).", "Together these used 37 vCPU-hours."]}}